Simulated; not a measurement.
{"property": "local vibrational modes of a defect", "host": "β-Ga₂O₃", "formula": "Ga2O3", "defect": "N on a site of O paired with S on a site of O", "symbol": "N_O–S_O", "charge": "+3", "space_group_of_the_host": "C2/m", "series": ["Local modes of N on a site of O paired with another defect, in β-Ga₂O₃", "Local modes of N_O–S_O in β-Ga₂O₃, by charge", "Local modes of N_O–S_O(+3) across hosts"], "method": "Every value is calculated by DFT, and not measured, in the plane-wave PAW program VASP 6.6.1, and is in the meta-GGA r²SCAN unless it's under another method's name. The cell has 170 sites, on the lattice of r²SCAN in our DFT code, with one mean-value k-point, a cutoff of 500 eV and the PAW files Ga_d_GW, N_GW_new, O_GW_new and S_GW. Its charge has a uniform background, and its forces no correction for that. Each run began with a rough one in PBEsol, from neutral atoms, whose mismatch in charge can set off a BRMIX warning there. The form and spin that it starts from were the lowest at this charge in HSE06, in a search of many sites, shapes and spins in our DFT code, on an earlier build, in which this charge is stable for some Fermi levels. That leaves out states whose carrier spreads into the host's bands. Such a search misses a lower form in about 4% of cases. r²SCAN relaxed that start, and moved each light atom (S#2 and N#1) by ±0.02 Å along three axes. The other force constants began as the perfect supercell's in r²SCAN, with guessed springs for new bonds. Those that a local mode needs were then calculated, by further moves along it, until at least 95% of it lay along calculated moves. That analysis is by our own code. To compare methods, r²SCAN, the screened hybrid HSE06 and the GGAs PBEsol and RPBE were each set to relax the defect in a cell of 80 sites with one k-point, and to move it there along the highest of those modes, up to three (only the highest of a degenerate set), allowing for a small change in their shape. All keep that one lattice. Each method's own would change its values. There is no dispersion term, spin–orbit coupling, temperature or zero-point expansion of the lattice.", "lab_check": "For modes of heavier atoms, r²SCAN passed a check against 45 measured lines in semiconductors, with none in an oxide. It found no mode for one. Its harmonic values of the rest were 2.0% off on average and 9% at worst, and its changes between defects in one host were 8% off, with the right sign in 269 of the 270 that were over 3%. HSE06 was about 2% off, and PBEsol and RPBE 3 to 4% too low. Over both H and heavier atoms, 45 isotope shifts were 4.6% off. Most of the measured lines were read in abstracts, reviews and tables, and no mode in a gap of the host's bands was among them.", "known_error": "Most defects' modes in such crystals differ by under 3% between this cell and a smaller one. But among those for which the smaller was given up, as here, they differed by up to 15%, and no cell larger than this one was tried. Harder PAW files at 950 eV changed 115 defects' modes by 0.5% on average and 7% at most. Moving every atom changed three defects' by at most 0.2%. A mode near a band's edge can count as local in one cell and not in another, and one can be missed if it's weakly localised, above all in a gap, or if it lies mostly on a displaced neighbour. Under 1,000 cm⁻¹ HSE06's values, which come from its forces, are now and then rough. ", "definitions": "A local mode here lies outside the perfect crystal's phonon bands (over 1% above their top, or in a gap and 2.5% clear of them), and has at least 30% of its kinetic energy on the light atoms and their neighbours. The defect's other atoms may have modes of their own, which are given apart, and only where they were calculated and lie over 2% above the bands. The point group is that of the atoms within about 3 Å of the defect, to 0.05 Å. Modes that it makes degenerate are given as one, at their mean, since the cell's shape and its k-points can split them, and can lower the point group too. Wavenumbers are harmonic unless they're called anharmonic, and are for each element's commonest isotope. Whether a mode shows in infrared absorption or Raman scattering isn't calculated. A light atom's force constants and own wavenumbers are with every other atom held, along its three principal axes, and aren't lines of a spectrum. Its quartiles are those of the wavenumbers among which its kinetic energy along that axis is shared once all atoms move. Inside the host's bands these are rough, since they rest mostly on the perfect crystal's force constants, and are no sharp lines. A small v is a vacancy.", "notes": ["A smaller cell, of 80 sites, was tried first and given up. A light atom's bond came out 1.0% off the search's."], "structure_in_r²SCAN": {"shape": "One N lies 0.32 Å from a 3-fold site of O, with 1 S at 1.62 Å and 3 Ga at 1.95 to 2.25 Å. One S lies between the sites, with 1 N at 1.62 Å, 1 O at 1.65 Å and 2 Ga at 2.36 to 2.47 Å. A 3-fold site of O is empty, 2.80 Å from the N and 1.44 Å from the S. Those two atoms are 1.62 Å apart. Of the host's other atoms, these have drawn apart: O–Ga from 1.94 to 2.72 Å.", "point_group": "C1", "atoms_Å": {"N#1": "0.000 0.000 0.000", "S#2": "1.539 -0.259 -0.421", "O#3": "2.146 1.256 -0.689", "Ga#4": "-0.800 0.129 -1.772", "Ga#5": "-0.572 -1.428 1.431", "Ga#6": "-0.521 1.677 1.408", "Ga#7": "2.820 -1.293 1.271", "Ga#8": "2.669 0.173 -2.570"}, "largest_force_left_eV/Å": 0.005}, "electrons_in_r²SCAN": {"net_spin_μB": 0, "least_gap_within_one_spin_at_the_k_point_eV": 3.05, "energies_of_other_net_spins_above_it_unrelaxed_with_80_sites_and_one_k_point_eV": {"2 μB": 2.92}}, "top_of_the_host's_phonon_bands_in_r²SCAN": "809 cm⁻¹, from the force constants of a perfect cell of 170 sites. Those lack the long-range field of the longest longitudinal optical waves, which may lie higher, or in a gap. Without that field a gap among the optical bands can also close, and a mode in it then isn't listed.", "local_modes": [{"r²SCAN_wavenumber_cm⁻¹": 909, "degeneracy": 1, "lies": "12% above the host's phonon bands", "motion": "It's shared by N#1 and S#2.", "shares_of_its_kinetic_energy": {"N#1": 0.67, "S#2": 0.28}, "moves_for_a_longest_of_1": {"N#1": "-0.98 0.13 0.16", "S#2": "0.41 -0.09 -0.09", "O#3": "0.01 0.05 -0.01"}, "changes_of_bonds_with_those_moves": {"N#1–S#2": 1.42, "S#2–Ga#7": -0.21, "S#2–Ga#8": -0.27, "N#1–Ga#4": -0.27, "N#1–Ga#5": -0.28, "N#1–Ga#6": -0.41}, "isotopes_in_r²SCAN": [{"change": "³⁴S in place of ³²S at S#2", "wavenumber_cm⁻¹": 902, "shift_cm⁻¹": -7.4}, {"change": "¹⁵N in place of ¹⁴N at N#1", "wavenumber_cm⁻¹": 889, "shift_cm⁻¹": -20.4}], "by_method_with_80_sites_and_one_k_point_cm⁻¹": {"r²SCAN": 896, "HSE06": 916, "PBEsol": 877, "RPBE": 882}, "methods'_range_as_%_of_their_mean": 4.3}], "light_atoms_in_r²SCAN": [{"atom": "S#2", "neighbours_Å": {"N#1": 1.616, "O#3": 1.654, "Ga#7": 2.361, "Ga#8": 2.466}, "principal_axes": [{"axis": "-0.99 0.14 0.09", "force_constant_eV/Å²": 37.2, "own_wavenumber_cm⁻¹": 563, "quartiles_cm⁻¹": [240, 400, 910]}, {"axis": "-0.08 -0.87 0.49", "force_constant_eV/Å²": 26.1, "own_wavenumber_cm⁻¹": 471, "quartiles_cm⁻¹": [160, 400, 670]}, {"axis": "0.15 0.48 0.87", "force_constant_eV/Å²": 19.0, "own_wavenumber_cm⁻¹": 402, "quartiles_cm⁻¹": [230, 410, 460]}]}, {"atom": "N#1", "neighbours_Å": {"S#2": 1.616, "Ga#4": 1.948, "Ga#5": 2.101, "Ga#6": 2.251}, "principal_axes": [{"axis": "-0.99 0.07 0.09", "force_constant_eV/Å²": 30.8, "own_wavenumber_cm⁻¹": 774, "quartiles_cm⁻¹": [480, 910, 910]}, {"axis": "0.07 -0.24 0.97", "force_constant_eV/Å²": 18.8, "own_wavenumber_cm⁻¹": 604, "quartiles_cm⁻¹": [600, 620, 670]}, {"axis": "0.09 0.97 0.24", "force_constant_eV/Å²": 10.5, "own_wavenumber_cm⁻¹": 451, "quartiles_cm⁻¹": [280, 470, 540]}]}], "bonds_by_method_with_80_sites_and_one_k_point_Å": {"N#1–S#2": {"r²SCAN": 1.624, "HSE06": 1.621, "PBEsol": 1.632, "RPBE": 1.633}}, "host_crystal": {"primitive_cell_Å": ["0.0000 3.0398 0.0000", "-1.3888 0.0000 5.6410", "6.1283 -1.5199 0.0022"], "supercell_matrices": {"170 sites": [[-2, -2, -1], [-4, 1, 0], [1, -1, -2]], "80 sites": [[-1, 1, -1], [2, 0, -1], [-3, -1, -1]]}}, "run_times": ["r²SCAN relaxation, force constants and local modes, in VASP, in the small cell (80 atoms): 2,814 s on 16 vCPUs (Intel Xeon).", "r²SCAN relaxation, force constants and local modes, in VASP, in the main cell (170 atoms): 10,819 s on 32 vCPUs (AMD EPYC).", "r²SCAN relaxation and displacements, in VASP, in the small cell (80 atoms): 1,778 s on 16 vCPUs (Intel Xeon).", "HSE06 relaxation and displacements, in VASP, in the small cell (80 atoms): 3,131 s on 32 vCPUs (AMD EPYC).", "PBEsol relaxation and displacements, in VASP, in the small cell (80 atoms): 400 s on 16 vCPUs (AMD EPYC).", "RPBE relaxation and displacements, in VASP, in the small cell (80 atoms): 1,026 s on 16 vCPUs (AMD EPYC).", "r²SCAN single point at another spin, in VASP, in the small cell (80 atoms): 214 s on 16 vCPUs (Intel Xeon)."]}